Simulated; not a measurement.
{"interface": "coincidence interface of tetragonal MoSi2(110) with Ti(0001)", "series": ["Clean interfaces of tetragonal MoSi2(110) with liners and caps", "Clean interfaces of conductors with Ti(0001)"], "method": "Plane-wave PAW r²SCAN in our DFT code, at 0 K, with a smooth cutoff centred on 450 eV. The cell is a superlattice of 108 atoms and 71 Å², with no vacuum. The wire, MoSi2, has its own lattice, and its partner is strained to fit. The atoms and the period were relaxed with 3×3 k-points in the plane and 0.25 eV of Gaussian smearing. The works are from single points with 5×5 k-points and 0.2 eV, extrapolated to no smearing, each with a search for lower electronic states, magnetic ones included. The superlattice's k-points are staggered along z on purpose, for which our DFT code can warn of an asymmetric mesh. A parted cell has 13 Å of vacuum and a dipole correction, and was shaken and relaxed, with the atoms at the superlattice's second interface held. No reconstruction of a bare face was searched for. r²SCAN+rVV10, PBEsol and RPBE are single points on those structures, scaled to their own volumes of MoSi2.", "search": "The learned potentials PET-MAD-XS and PET-MAD proposed forms of a slab, in three independent searches. They made 78 relaxations and 164 short anneals, over translations of one crystal and over the number of MoSi2 formula units at the interface. DFT's low forms then had 4 anneals of 20 ps on another learned potential. The orientation and the partner's termination were chosen, and not searched. The interface was kept sharp, so mixing and reaction weren't tried. The wire's termination was chosen too, and it kept its formula, though a real interface may be richer in one of its elements. r²SCAN relaxed 4 of the forms. The lowest (on the finer mesh, where several were close), or a more symmetric one within 0.03 eV of it, was closed into the superlattice, whose second interface is as cut. That was relaxed again when shaken. Nothing there was over 0.05 eV lower.", "known_errors": "On the same structures of nine interfaces with small repeats and no magnetic metal, two of them with compound wires, VASP's r²SCAN (with rVV10 for one), on other k-points, gave works of separation within 0.05 J/m², and within 1.4%, of our DFT code's. In 12 interfaces with elemental wires that were drawn at random, and in five on SiO2, further anneals of twice the length, from another seed, found no form over 0.05 eV lower. No conductor's thickness was tested. A real liner is often amorphous, off its formula, oxidised or mixed with the wire, and a small cell has no widely spaced misfit dislocations.", "lab_check": "This sort missed its lab check, of works of adhesion. Differences between pairs were off by 1.35 J/m², or 143% of their measured size. Ours was the weakest of the one to three interfaces that we calculated for a pair. Those are at 0 K, and their bare faces can be far more reactive than real ones, while most measurements were made hot.", "doubts": ["Some of these results are doubtful; see the notes after them."], "works": {"about": "The work of adhesion parts the two materials, and leaves a perfect face of MoSi2. It's also the work of separation. The last work parts the wire itself, and leaves its 12 nearest atoms in the cell on the partner, in the nearest minimum.", "work_of_adhesion_J_m2": {"r²SCAN": 3.98, "r²SCAN+rVV10": 4.46, "PBEsol": 4.27, "RPBE": 3.52}, "work_of_parting_within_the_wire_J_m2": {"r²SCAN": 3.75, "r²SCAN+rVV10": 4.29, "PBEsol": 4.13, "RPBE": 3.29}, "weaker_cut_by_the_works_of_separation_and_of_parting": {"within the wire": ["r²SCAN", "r²SCAN+rVV10", "PBEsol", "RPBE"]}}, "r²SCAN": {"surface_cells_of_wire_and_partner": [4, 9], "angle_between_their_shortest_lattice_vectors_deg": 0.1, "wire_strain_percent": 0, "partner_principal_strains_percent": [2.8, 2.5], "wire_thickness_A": 13.5, "partner_thickness_A": 9.2, "wire_atoms_in_a_full_layer": 12, "wire_atoms_added_at_the_interface": 0, "wires_outer_layers": [{"atoms": 12, "spacing_from_the_partners_first_layer_A": 2.31}], "pairs_across_the_interface": {"Mo-Ti": {"shortest_A": 2.55, "within_3.77_A": {"pairs_per_nm2": 26.8, "mean_A": 3.3}}, "Si-Ti": {"shortest_A": 2.43, "within_3.25_A": {"pairs_per_nm2": 24.0, "mean_A": 2.73}}}, "layers": {"the wire's first layer": {"Mo": {"atoms": 4, "range_of_heights_A": 0.13}, "Si": {"atoms": 8, "range_of_heights_A": 0.43}}, "the partner's first layer": {"Ti": {"atoms": 9, "range_of_heights_A": 0.46}}, "the wire's middle": {"Mo": {"atoms": 8}, "Si": {"atoms": 16}}, "the partner's middle": {"Ti": {"atoms": 18}}}, "work_functions_of_the_bare_faces_eV": {"wire": 4.09, "partner, as strained": 3.95}, "sum_of_the_sizes_of_the_atoms_moments_muB": {"joined": 0.0, "parted between the materials": 15.6, "parted within the wire": 0.0}, "with_more_or_fewer_of_the_wires_atoms": {"about": "These are on the relaxations' mesh, with atoms taken from or given to bulk MoSi2. The search's slabs have only about 8 Å of the wire, with a free face, and could slide and rebuild.", "lowest_slab_found_by_atoms_added_eV": {"-3": 2.75, "0": 0.0, "+3": 5.24}}}, "structure": {"about": "The superlattice's repeat, relaxed in r²SCAN, in Å. The interface is at z = 11.39, with the wire below it, and x is the wire's [-111].", "cell": [[9.035, 0.0, 0.0], [4.496, 7.837, 0.0], [-0.394, -0.228, 22.774]], "atoms": ["Si 9.786 3.942 1.085", "Si 12.014 5.232 1.086", "Mo 9.769 6.545 1.154", "Mo 3.001 2.632 1.154", "Si 7.527 0.010 1.158", "Si 5.252 3.939 1.158", "Si 9.780 1.329 1.159", "Si 7.517 5.237 1.159", "Mo 5.226 6.534 1.211", "Mo 7.543 2.643 1.213", "Si 3.039 0.034 1.240", "Si 5.240 1.309 1.240", "Mo 10.899 4.586 3.423", "Si 8.656 5.894 3.425", "Si 10.885 7.187 3.425", "Si 4.113 3.280 3.425", "Si 1.883 1.990 3.425", "Si 4.118 5.892 3.437", "Mo 6.384 4.589 3.444", "Mo 8.654 0.669 3.444", "Si 6.363 7.192 3.447", "Si 8.644 3.280 3.450", "Mo 4.139 0.671 3.454", "Si 6.412 1.988 3.460", "Si 2.974 5.229 5.680", "Mo 5.247 6.545 5.686", "Si 9.777 3.937 5.689", "Si 3.023 0.025 5.693", "Mo 3.002 2.628 5.696", "Mo 9.767 6.548 5.696", "Si 5.268 1.325 5.703", "Si 7.503 5.227 5.715", "Si 5.273 3.936 5.715", "Si 7.535 0.030 5.715", "Si 0.730 1.322 5.715", "Mo 7.522 2.630 5.717", "Si 4.146 5.908 7.899", "Si 6.347 7.183 7.900", "Mo 10.877 4.574 7.927", "Mo 4.160 0.683 7.928", "Si 1.869 1.980 7.981", "Si 4.134 3.278 7.981", "Si 10.894 7.206 7.981", "Si 8.641 5.888 7.981", "Mo 8.651 0.671 7.986", "Mo 6.385 4.585 7.986", "Si 8.634 3.275 8.055", "Si 6.407 1.985 8.055", "Si 2.988 0.005 9.935", "Si 3.010 5.250 9.940", "Mo 5.247 6.546 10.147", "Mo 9.774 6.543 10.166", "Mo 3.002 2.637 10.166", "Mo 7.521 2.630 10.279", "Si 5.198 1.285 10.337", "Si 9.834 3.969 10.339", "Si 7.555 -0.039 10.361", "Si 5.223 3.988 10.361", "Si 0.798 1.262 10.362", "Si 7.485 5.316 10.362", "Ti 3.005 0.014 12.368", "Ti 3.006 5.248 12.377", "Ti 4.549 2.606 12.532", "Ti 6.021 0.063 12.532", "Ti 8.962 5.195 12.540", "Ti 1.428 2.604 12.540", "Ti 6.048 5.217 12.590", "Ti -0.003 0.065 12.590", "Ti 7.514 2.626 12.831", "Ti 10.557 4.388 14.727", "Ti 3.004 1.689 14.759", "Ti 8.953 7.017 14.759", "Ti 4.469 4.366 14.774", "Ti 12.004 6.955 14.774", "Ti 6.035 7.002 14.809", "Ti 5.965 1.729 14.877", "Ti 7.485 4.379 14.880", "Ti 9.020 1.728 14.880", "Ti 9.008 5.261 17.033", "Ti 1.509 2.611 17.033", "Ti 3.029 5.261 17.037", "Ti 2.958 -0.013 17.104", "Ti 4.525 2.623 17.140", "Ti 6.024 0.034 17.140", "Ti 5.989 5.300 17.155", "Ti 0.040 -0.027 17.155", "Ti 7.471 2.601 17.186", "Ti 10.515 4.364 19.083", "Ti 2.944 1.772 19.324", "Ti 8.995 6.924 19.324", "Ti 7.566 4.385 19.374", "Ti 9.066 1.795 19.374", "Ti 4.445 4.382 19.382", "Ti 12.007 6.927 19.382", "Ti 5.987 1.741 19.536", "Ti 5.987 6.974 19.546", "Si 1.507 1.673 21.552", "Si 8.194 5.726 21.552", "Si 3.768 3.001 21.553", "Si 10.471 7.027 21.553", "Si 8.192 3.019 21.574", "Si 3.793 5.704 21.577", "Mo 10.505 4.358 21.635", "Mo 8.253 0.445 21.748", "Mo 5.990 4.352 21.748", "Mo 3.745 0.443 21.766", "Si 5.981 1.738 21.974", "Si 6.003 6.984 21.979"]}, "notes_on_the_results": {"doubts": ["For the parted cell our DFT code warned of lost_moment (in PBEsol)."]}, "run_times": ["search for the interface's forms with the learned potentials PET-MAD-XS and PET-MAD, 3 runs (84 atoms): 348 to 1,043 s each on 16 vCPUs (AMD EPYC, Intel Xeon).", "r²SCAN relaxation of a bulk crystal, in our DFT code, 2 runs (2 to 6 atoms): 9 to 17 s each on 8 vCPUs (AMD EPYC).", "r²SCAN relaxation, in our DFT code, 5 runs (81 to 108 atoms): 58 to 175 s each on 16 vCPUs (AMD EPYC).", "anneals by molecular dynamics, and relaxations with a learned potential, and not DFT (84 atoms): 326 s on one shared H100.", "search for the second interface's translation with the learned potential PET-MAD (108 atoms): 55 s on 8 vCPUs (AMD EPYC).", "r²SCAN relaxation, in our DFT code, 5 runs (108 atoms): 9 to 26 s each on one H200.", "r²SCAN single point, in our DFT code, 4 runs (108 atoms): 43 to 92 s each on one H200.", "r²SCAN+rVV10 relaxation of a bulk crystal, in our DFT code (6 atoms): 21 s on 8 vCPUs (AMD EPYC).", "r²SCAN+rVV10 single point, in our DFT code, 3 runs (108 atoms): 39 to 74 s each on one H200.", "PBEsol relaxation of a bulk crystal, in our DFT code (6 atoms): 20 s on 8 vCPUs (AMD EPYC).", "PBEsol single point, in our DFT code, 3 runs (108 atoms): 16 to 37 s each on one H200.", "RPBE relaxation of a bulk crystal, in our DFT code (6 atoms): 16 s on 8 vCPUs (AMD EPYC).", "RPBE single point, in our DFT code, 3 runs (108 atoms): 24 to 40 s each on one H200."]}